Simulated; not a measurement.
{"series": "Pt at the grain boundaries of Ru (hcp)", "what_changes": "the boundary", "about": "These values are gathered from the members' own records, and the series may have further members that aren't given here. A pair of members is compared in the methods that have both. The methods disagree on it if two put it in opposite orders, each by more than any stated margin, and it's otherwise too close to tell if one is within that margin. Signs are counted likewise. A percentage is null where the mean size is within the margin. Agreement between methods doesn't show that they're right.", "quantities": [{"quantity": "segregation energy, in eV: the guest's lowest form at the boundary less its lowest in the bulk, so negative where it's bound", "methods_and_checks": ["r²SCAN relaxations, from a learned potential's search, with the other methods as single points on those structures, scaled to their own lattices. They're at 0 K, with one guest in a small periodic cell. In our tests on 14 cases in metals, twice the area moved the lowest segregation energy by 0.04 eV on average (6% of the mean size, and at most 0.20 eV), and the change in the work of separation by 0.05 eV on average (5% of the mean size, and at most 0.39 eV). Harder searches on other potentials found a form over 0.05 eV lower, in the bulk or at the boundary, in none of 40 random cases, and on the faces in 1 of 40. This sort missed its lab check, of segregation energies in metals. Differences between guests' enthalpies in one metal were off by 0.43 eV, or 139% of their measured size. The median of three of our higher-energy boundaries stood for a polycrystal. Ours is the lowest site's energy at 0 K, while a measurement is made hot, and averages over many sites."], "members": [{"member": "(10-11)[1-210] symmetric tilt boundary", "r²SCAN": -0.07, "PBEsol": -0.06, "RPBE": -0.06}, {"member": "(11-22)[1-100] symmetric tilt boundary", "r²SCAN": -0.19, "PBEsol": -0.17, "RPBE": -0.17}, {"member": "(10-12)[1-210] symmetric tilt boundary", "r²SCAN": -0.18, "PBEsol": -0.17, "RPBE": -0.17}, {"member": "(11-21)[1-100] symmetric tilt boundary", "r²SCAN": -0.15, "PBEsol": -0.13, "RPBE": -0.14}, {"member": "Σ7 (21-30)[0001] symmetric tilt boundary", "r²SCAN": -0.49, "PBEsol": -0.46, "RPBE": -0.45}], "agreement": {"margin": 0.05, "all methods": {"on_each_member's_sign": {"agree": 5, "disagree": 0}, "on_each_pair's_order": {"agree": 7, "disagree": 0, "too_close_to_tell": 3}}, "PBEsol against r²SCAN": {"on_each_member's_sign": {"agree": 5, "disagree": 0}, "on_each_pair's_order": {"agree": 7, "disagree": 0, "too_close_to_tell": 3}, "mean_difference": 0.018, "mean_absolute_difference_as_percent_of_the_mean_size": 8.3, "mean_absolute_difference_in_changes_between_members_as_percent_of_their_mean_size": 5.7}, "RPBE against r²SCAN": {"on_each_member's_sign": {"agree": 5, "disagree": 0}, "on_each_pair's_order": {"agree": 7, "disagree": 0, "too_close_to_tell": 3}, "mean_difference": 0.018, "mean_absolute_difference_as_percent_of_the_mean_size": 8.3, "mean_absolute_difference_in_changes_between_members_as_percent_of_their_mean_size": 8.0}}}, {"quantity": "change in the ideal work of separation, in eV for each guest, when the boundary is parted into two free faces, with the guest in its lowest form on or just under either face", "methods_and_checks": ["r²SCAN relaxations, from a learned potential's search, with the other methods as single points on those structures, scaled to their own lattices. They're at 0 K, with one guest in a small periodic cell. In our tests on 14 cases in metals, twice the area moved the lowest segregation energy by 0.04 eV on average (6% of the mean size, and at most 0.20 eV), and the change in the work of separation by 0.05 eV on average (5% of the mean size, and at most 0.39 eV). Harder searches on other potentials found a form over 0.05 eV lower, in the bulk or at the boundary, in none of 40 random cases, and on the faces in 1 of 40. This sort passed its lab check, of the sign of a guest's effect on cohesion in metals. Most of those measurements are loose, and the size of the change is unchecked."], "members": [{"member": "(10-11)[1-210] symmetric tilt boundary", "r²SCAN": -0.78, "PBEsol": -0.77, "RPBE": -0.77}, {"member": "(11-22)[1-100] symmetric tilt boundary", "note": "In r²SCAN, on the faces, the cell without the guest is magnetic, which may be an artefact.", "r²SCAN": -0.7, "PBEsol": -0.7, "RPBE": -0.71}, {"member": "(10-12)[1-210] symmetric tilt boundary", "r²SCAN": -0.62, "PBEsol": -0.62, "RPBE": -0.64}, {"member": "(11-21)[1-100] symmetric tilt boundary", "note": "In r²SCAN, on the faces, the cell without the guest is magnetic, which may be an artefact.", "r²SCAN": -0.72, "PBEsol": -0.74, "RPBE": -0.76}, {"member": "Σ7 (21-30)[0001] symmetric tilt boundary", "note": "In r²SCAN, PBEsol and RPBE, on the faces, the cell without the guest is magnetic, which may be an artefact.", "r²SCAN": -0.41, "PBEsol": -0.49, "RPBE": -0.51}], "agreement": {"margin": 0.05, "all methods": {"on_each_member's_sign": {"agree": 5, "disagree": 0}, "on_each_pair's_order": {"agree": 8, "disagree": 0, "too_close_to_tell": 2}}, "PBEsol against r²SCAN": {"on_each_member's_sign": {"agree": 5, "disagree": 0}, "on_each_pair's_order": {"agree": 8, "disagree": 0, "too_close_to_tell": 2}, "mean_difference": -0.018, "mean_absolute_difference_as_percent_of_the_mean_size": 3.4, "mean_absolute_difference_in_changes_between_members_as_percent_of_their_mean_size": 23.8}, "RPBE against r²SCAN": {"on_each_member's_sign": {"agree": 5, "disagree": 0}, "on_each_pair's_order": {"agree": 8, "disagree": 0, "too_close_to_tell": 2}, "mean_difference": -0.032, "mean_absolute_difference_as_percent_of_the_mean_size": 5.6, "mean_absolute_difference_in_changes_between_members_as_percent_of_their_mean_size": 29.8}}}]}